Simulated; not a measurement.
{"material": "P6₃/m Ba₄Ta₂O₉(10-10) on F-43m BeS(110)", "family": "junctions of semiconductors and insulators", "design": {"substrate": "BeS", "film": "Ba4Ta2O9", "fit": 1}, "method": "One abrupt interface between two stoichiometric slabs in vacuum, at 0 K, with the film strained to the substrate. Indices are on the axes of each space group's standard setting. Each crystal was relaxed beforehand in r²SCAN+rVV10 in VASP. The learned potential PET-MAD ranked its faces and endings, and with D3 chose the arrangement, and but for magnetic metals and some other magnets set the film's thinning and inner displacements and each slab's far face, which DFT holds as they are. r²SCAN+rVV10 in our DFT code (PAW, 480 eV, dipole correction) relaxed up to 6 Å on each side of the interface, and the same atoms of each slab alone, for up to three pairs of endings. The values are those of the pair with the highest work of separation less the cost of its two cuts, which is the potential's less what the bare slabs gain in DFT. Band edges are those of the unstrained bulk crystals in HSE06, plus any spin–orbit shift from r²SCAN in VASP, lined up by the atoms' potentials in each slab's middle, and followed to the interface along any field there.", "check_against_measurements": {"summary": "The valence offsets were compared with published measurements on 103 pairs, whatever face was measured, and the conduction offsets on 40, many of them derived from measured gaps. They were 0.91 and 0.93 eV off (root mean square). Half of the valence offsets were within 0.38 eV, but 19 missed by over 1 eV, and the worst by 3.9 eV. Sorted afterwards, those with a face that is said to be made neutral by a partly filled plane, or with a warning of a field, did no better than predicting no change, and those with a gap of over 6 eV were about 1.2 eV off. The work and the dipole are unchecked. About a fifth of the library was added after this comparison: most of its magnets, ordered alloys and semimetals, every crystal of over 24 atoms, and those with Pr, Nd or a noble gas.", "properties": {"valence offset": {"bar": "missed, with a mean error in a change of 0.92 eV, against a bar of 0.35 and 1.76 for predicting no change", "least_change_taken_as_resolved": "0.95 eV"}, "conduction offset": {"bar": "missed, with a mean error in a change of 0.70 eV, against a bar of 0.35 and 1.42 for predicting no change", "least_change_taken_as_resolved": "0.95 eV"}}}, "known_limit": "Our DFT code often warns that a k-mesh, which is shifted off Γ, lacks the crystal's symmetry. For 107 bulk crystals with that warning, the HSE06 gaps were within 0.1 eV of VASP's. Its effect on the slabs is untested.", "warnings": ["Only those faces of Ba₄Ta₂O₉ that have small cells were tried, so it may have one of lower energy.", "Nothing tests how far the two crystals would react in time, or whether this interface could be grown. Other faces, endings or oxygen contents can give very different values."], "caution": "Some of these results are doubtful; see the notes after them.", "substrate": {"formula": "BeS", "space_group": "F-43m", "lattice_lengths_A": [4.865, 4.865, 4.865], "face": "(110)", "cells_in_the_ending": 1, "outer_planes_before_relaxing": "BeS, BeS at 1.7 Å", "on_the_relaxed_bare_face": "each element's outermost atom lies at a depth of 0.0 Å for S and 0.5 Å for Be", "hse06_gap_eV": 4.08, "r2scan_rvv10_gap_without_spin_orbit_coupling_eV": 3.53, "spin_orbit_coupling_included": false, "bare_ionisation_energy_eV": 7.18, "bare_electron_affinity_eV": 3.1}, "film": {"formula": "Ba4Ta2O9", "space_group": "P6_3/m", "lattice_lengths_A": [6.069, 6.069, 16.417], "face": "(10-10)", "cells_in_the_ending": 1, "outer_planes_before_relaxing": "Ba₂O₂, O at 0.7 Å, O at 1.2 Å, Ta₂ at 1.8 Å (the cut goes through a plane of O₃, and leaves it partly filled, with O)", "on_the_relaxed_bare_face": "each element's outermost atom lies at a depth of 0.0 Å for O, 0.1 Å for Ba and 1.6 Å for Ta", "note": "The lattice lengths are the unstrained crystal's, and the bare levels the strained film's.", "hse06_gap_eV": 5.6, "r2scan_rvv10_gap_without_spin_orbit_coupling_eV": 4.56, "spin_orbit_coupling_included": true, "bare_ionisation_energy_eV": 4.7, "bare_electron_affinity_eV": -0.9}, "fit": "1 cell of Ba₄Ta₂O₉(10-10) on 6 of BeS(110), with [1-210] along [1-1-2], in 100.4 Å² and 252 atoms; the film is strained by +2.6% and −1.8% in the plane and +0.0% along its normal", "values": {"valence_offset_eV": 2.33, "conduction_offset_eV": 3.85, "work_of_separation_J_per_m2": 0.16, "shortest_distance_across_A": 3.07, "interface_dipole_eV": -0.15, "alignment": "staggered (type II), with the lower conduction edge in BeS and the higher valence edge in Ba₄Ta₂O₉"}, "standard_errors": {}, "definitions": {"valence_offset_eV": "The film's valence edge less the substrate's.", "conduction_offset_eV": "The film's conduction edge less the substrate's.", "work_of_separation_J_per_m2": "The energy to part the interface into two relaxed slabs, with the film still strained.", "shortest_distance_across_A": "The shortest distance between an atom of the substrate and one of the film.", "interface_dipole_eV": "How far joining raises the film's levels against the substrate's, from where a common vacuum level puts them."}, "search": ["the learned potential PET-MAD, with D3's dispersion, relaxed 32 placings, and has a work of separation of 0.31 J/m² for this one", "BeS ends, before relaxing and in one cell of its face, in BeS, BeS at 1.7 Å", "Ba₄Ta₂O₉ ends, before relaxing and in one cell of its face, in Ba₂O₂, O at 0.7 Å, O at 1.2 Å, Ta₂ at 1.8 Å (the cut goes through a plane of O₃, and leaves it partly filled, with O)"], "other_endings": [], "bonding": "shortest distance across 3.07 Å (O–S, the film's atom first); contacts within 1.17 times their covalent radii and 0.7 Å of both atoms' shortest: Ba–S 3.0 per nm² at 3.44–3.68 Å, Ba–Be 1.0 per nm² at 3.61 Å", "structure": {"cell_A": [[3.44, 4.865, 0.0], [-13.76, 9.729, 0.0], [0.0, 0.0, 56.0]], "symbols": "Be S Be S Be S Be S Be S Be S Be S Be S Be S Be S Be S Be S Be S Be S Be S Be S Be S Be S Be S Be S Be S Be S Be S Be S Be S Be S Be S Be S Be S Be S Be S Be S Be S Be S Be S Be S Be S Be S Be S Be S Be S Be S Be S Be S Be S Be S Be S Be S Be S Be S Be S Be S Be S Be S Be S Be S Be S Be S Be S Be S Be S Be S Be S Be S Be S Be S Ba Ba O O O O Ta Ta O O O O O Ba Ba Ba Ba O O O O O Ba Ba Ta Ta O O O O O O O O Ba Ba Ta Ta O O O O O Ba Ba Ba Ba O O O O O Ba Ba Ta Ta O O O O O O O O Ba Ba Ta Ta O O O O O Ba Ba Ba Ba O O O O O Ba Ba Ta Ta O O O O O O O O Ba Ba Ta Ta O O O O O Ba Ba Ba Ba O O O O O Ta Ta O O O O Ba Ba", "substrate_atoms": 132, "positions_from_the_learned_potential_A": [[-10.32, 9.39, 7.13], [-8.6, 13.32, 6.64], [-8.6, 12.16, 8.39], [-10.32, 10.95, 8.45], [-10.32, 9.73, 10.18], [-8.6, 13.37, 10.15], [-8.6, 12.16, 11.87], [-10.32, 10.95, 11.87], [-10.32, 9.73, 13.59], [-8.6, 13.38, 13.59], [-8.6, 12.16, 15.31], [-10.32, 10.95, 15.31], [-10.32, 9.73, 17.03], [-12.04, 8.51, 17.03], [-8.6, 12.16, 18.75], [-10.32, 10.95, 18.75], [-10.33, 9.73, 20.42], [-8.61, 13.38, 20.46], [-8.62, 12.17, 22.18], [-10.33, 10.95, 22.17], [-10.34, 9.35, 23.41], [-8.61, 13.3, 23.94], [-3.44, 9.39, 7.13], [-5.16, 8.45, 6.64], [-5.16, 7.3, 8.39], [-6.88, 6.08, 8.45], [-3.44, 9.73, 10.18], [-5.16, 8.51, 10.15], [-5.16, 7.3, 11.87], [-6.88, 6.08, 11.87], [-6.88, 4.86, 13.59], [-5.16, 8.51, 13.59], [-5.16, 7.3, 15.31], [-6.88, 6.08, 15.31], [-6.88, 4.86, 17.03], [-5.16, 8.51, 17.03], [-5.16, 7.3, 18.75], [-6.88, 6.08, 18.75], [-6.87, 4.86, 20.43], [-5.15, 8.51, 20.48], [-5.15, 7.29, 22.21], [-6.87, 6.1, 22.18], [-3.41, 9.42, 23.5], [-5.17, 8.5, 23.96], [-6.88, 9.39, 7.13], [-8.6, 8.45, 6.64], [-8.6, 7.3, 8.39], [-6.88, 10.95, 8.45], [-6.88, 9.73, 10.18], [-8.6, 8.51, 10.15], [-8.6, 7.3, 11.87], [-6.88, 10.95, 11.87], [-6.88, 9.73, 13.59], [-8.6, 8.51, 13.59], [-8.6, 7.3, 15.31], [-6.88, 10.95, 15.31], [-6.88, 9.73, 17.03], [-8.6, 8.51, 17.03], [-8.6, 7.3, 18.75], [-6.88, 10.95, 18.75], [-6.87, 9.73, 20.42], [-8.59, 8.52, 20.48], [-8.58, 7.32, 22.2], [-6.87, 11.0, 22.13], [-6.87, 9.42, 23.36], [-8.59, 8.53, 23.97], [-3.44, 4.53, 7.13], [-1.72, 8.45, 6.64], [-1.72, 7.3, 8.39], [-3.44, 6.08, 8.45], [-3.44, 4.86, 10.18], [-1.72, 8.51, 10.15], [-1.72, 7.3, 11.87], [-3.44, 6.08, 11.87], [-3.44, 4.86, 13.59], [-1.72, 8.51, 13.59], [-1.72, 7.3, 15.31], [-3.44, 6.08, 15.31], [-3.44, 4.86, 17.03], [-5.16, 3.65, 17.03], [-1.72, 7.3, 18.75], [-3.44, 6.08, 18.75], [-3.44, 4.87, 20.44], [-1.72, 8.51, 20.49], [-1.72, 7.31, 22.24], [-3.43, 6.09, 22.19], [-3.43, 4.53, 23.5], [-1.72, 8.46, 24.01], [-10.32, 14.26, 7.13], [1.72, 3.59, 6.64], [-12.04, 12.16, 8.39], [0.0, 1.22, 8.45], [-10.32, 14.59, 10.18], [1.72, 3.64, 10.15], [-12.04, 12.16, 11.87], [0.0, 1.22, 11.87], [-13.76, 9.73, 13.59], [1.72, 3.65, 13.59], [-12.04, 12.16, 15.31], [0.0, 1.22, 15.31], [-10.32, 14.59, 17.03], [1.72, 3.65, 17.03], [-12.04, 12.16, 18.75], [0.0, 1.22, 18.75], [3.43, 4.87, 20.44], [1.72, 3.64, 20.49], [1.71, 2.44, 22.22], [-0.0, 1.22, 22.18], [-10.33, 14.26, 23.48], [1.73, 3.58, 24.01], [-0.0, 4.53, 7.13], [-1.72, 3.59, 6.64], [-1.72, 2.43, 8.39], [0.0, 6.08, 8.45], [0.0, 4.86, 10.18], [-1.72, 3.64, 10.15], [-1.72, 2.43, 11.87], [0.0, 6.08, 11.87], [0.0, 4.86, 13.59], [-1.72, 3.65, 13.59], [-1.72, 2.43, 15.31], [0.0, 6.08, 15.31], [0.0, 4.86, 17.03], [-1.72, 3.65, 17.03], [-1.72, 2.43, 18.75], [0.0, 6.08, 18.75], [-0.01, 4.87, 20.44], [-1.72, 3.64, 20.49], [-1.73, 2.45, 22.24], [0.0, 6.09, 22.19], [-0.01, 4.53, 23.5], [-1.72, 3.59, 24.01], [-4.75, 3.92, 49.33], [-1.62, 1.72, 49.32], [0.2, 3.51, 49.35], [-3.65, 6.23, 49.36], [-0.76, 6.26, 48.65], [-2.34, 4.01, 48.27], [-0.25, 4.37, 47.77], [-2.71, 6.11, 47.77], [-2.51, 7.94, 47.27], [1.41, 5.18, 47.26], [-0.3, 2.87, 46.6], [-4.11, 5.55, 46.61], [-1.34, 5.43, 46.19], [-3.2, 2.79, 45.96], [-10.06, 7.69, 45.61], [-6.63, 5.21, 45.87], [0.23, 0.37, 45.88], [-8.47, 9.93, 45.6], [-9.4, 12.61, 45.22], [-5.64, 9.99, 45.2], [-7.24, 7.44, 44.76], [-11.23, 10.22, 44.77], [-3.09, 6.31, 44.26], [0.09, 4.09, 44.25], [-9.58, 11.0, 44.27], [-7.1, 9.26, 44.26], [-1.46, 1.14, 44.12], [-5.36, 3.85, 44.12], [-7.54, 11.28, 43.55], [-2.53, 3.75, 43.46], [-9.08, 9.06, 43.25], [-0.59, 6.47, 43.0], [-10.1, 11.74, 42.58], [-6.23, 9.03, 42.56], [-8.49, 6.54, 42.46], [-11.67, 8.76, 42.46], [-1.97, 1.93, 42.46], [-4.44, 3.65, 42.47], [-4.23, 5.46, 41.98], [-0.37, 2.78, 41.96], [1.49, 5.3, 41.3], [-2.39, 7.99, 41.31], [-3.06, 3.0, 40.95], [-1.48, 5.22, 40.72], [-8.37, 10.07, 40.71], [-4.92, 7.65, 40.71], [1.96, 2.78, 40.71], [-10.23, 7.44, 40.48], [-11.35, 10.0, 40.13], [-7.47, 7.32, 40.13], [-5.62, 9.84, 39.45], [-9.48, 12.5, 39.47], [-4.8, 3.89, 38.97], [-1.61, 1.67, 38.97], [-11.32, 8.51, 38.97], [-8.86, 6.79, 38.96], [0.24, 3.56, 38.86], [-3.62, 6.26, 38.87], [-9.27, 8.84, 38.43], [-0.81, 6.19, 38.2], [-7.32, 11.55, 37.97], [-2.31, 4.04, 37.74], [-11.82, 9.31, 37.33], [-7.95, 6.6, 37.31], [-6.77, 8.97, 37.2], [-9.95, 11.19, 37.21], [-0.25, 4.36, 37.21], [-2.72, 6.08, 37.22], [-2.51, 7.89, 36.73], [1.35, 5.22, 36.71], [-0.23, 2.87, 36.05], [-4.11, 5.55, 36.05], [-1.34, 5.44, 35.69], [-3.2, 2.79, 35.47], [-10.09, 7.64, 35.45], [-6.64, 5.22, 35.46], [0.24, 0.35, 35.46], [-8.51, 9.87, 35.23], [-9.63, 12.43, 34.87], [-5.75, 9.75, 34.87], [-7.34, 7.41, 34.2], [-11.2, 10.07, 34.22], [-3.08, 6.32, 33.72], [0.11, 4.1, 33.72], [-9.6, 10.94, 33.71], [-7.14, 9.22, 33.71], [-1.48, 1.13, 33.6], [-5.34, 3.83, 33.62], [-7.55, 11.26, 33.19], [-2.49, 3.8, 32.93], [-9.03, 9.12, 32.73], [-0.6, 6.44, 32.64], [-10.14, 11.74, 32.08], [-6.18, 9.01, 32.09], [-8.52, 6.57, 31.88], [-11.67, 8.77, 31.93], [-1.98, 1.86, 31.9], [-4.48, 3.6, 31.92], [-4.32, 5.42, 31.42], [-0.34, 2.64, 31.4], [1.26, 5.11, 30.97], [-2.5, 7.74, 30.99], [-3.11, 2.92, 30.58], [-1.51, 5.17, 30.57], [-8.39, 10.1, 30.16], [-4.98, 7.67, 30.29], [-11.75, 12.49, 30.2], [-10.28, 7.46, 30.04], [-11.35, 9.97, 29.7], [-7.5, 7.38, 29.6], [-5.66, 9.84, 29.01], [-9.56, 12.56, 28.78], [-11.32, 8.58, 28.41], [-8.9, 6.78, 28.42], [-9.27, 8.87, 27.94], [-7.36, 11.52, 27.53], [-11.74, 9.56, 26.91], [-7.9, 6.58, 26.89], [-6.79, 8.88, 26.87], [-9.86, 11.24, 26.59]], "relaxed_positions_A": [[-10.32, 9.39, 7.13], [-8.6, 13.32, 6.64], [-8.6, 12.16, 8.39], [-10.32, 10.95, 8.45], [-10.32, 9.73, 10.18], [-8.6, 13.37, 10.15], [-8.6, 12.16, 11.87], [-10.32, 10.95, 11.87], [-10.32, 9.73, 13.59], [-8.6, 13.38, 13.59], [-8.6, 12.16, 15.31], [-10.32, 10.95, 15.31], [-10.32, 9.73, 17.03], [-12.04, 8.51, 17.03], [-8.6, 12.16, 18.75], [-10.32, 10.95, 18.75], [-10.33, 9.72, 20.45], [-8.61, 13.36, 20.46], [-8.63, 12.15, 22.21], [-10.35, 10.92, 22.19], [-10.36, 9.36, 23.52], [-8.62, 13.26, 23.96], [-3.44, 9.39, 7.13], [-5.16, 8.45, 6.64], [-5.16, 7.3, 8.39], [-6.88, 6.08, 8.45], [-3.44, 9.73, 10.18], [-5.16, 8.51, 10.15], [-5.16, 7.3, 11.87], [-6.88, 6.08, 11.87], [-6.88, 4.86, 13.59], [-5.16, 8.51, 13.59], [-5.16, 7.3, 15.31], [-6.88, 6.08, 15.31], [-6.88, 4.86, 17.03], [-5.16, 8.51, 17.03], [-5.16, 7.3, 18.75], [-6.88, 6.08, 18.75], [-6.88, 4.86, 20.46], [-5.16, 8.5, 20.48], [-5.16, 7.3, 22.24], [-6.89, 6.09, 22.2], [-3.44, 9.48, 23.61], [-5.18, 8.5, 23.97], [-6.88, 9.39, 7.13], [-8.6, 8.45, 6.64], [-8.6, 7.3, 8.39], [-6.88, 10.95, 8.45], [-6.88, 9.73, 10.18], [-8.6, 8.51, 10.15], [-8.6, 7.3, 11.87], [-6.88, 10.95, 11.87], [-6.88, 9.73, 13.59], [-8.6, 8.51, 13.59], [-8.6, 7.3, 15.31], [-6.88, 10.95, 15.31], [-6.88, 9.73, 17.03], [-8.6, 8.51, 17.03], [-8.6, 7.3, 18.75], [-6.88, 10.95, 18.75], [-6.88, 9.73, 20.44], [-8.6, 8.51, 20.47], [-8.6, 7.31, 22.25], [-6.88, 10.97, 22.15], [-6.9, 9.44, 23.45], [-8.6, 8.5, 23.99], [-3.44, 4.53, 7.13], [-1.72, 8.45, 6.64], [-1.72, 7.3, 8.39], [-3.44, 6.08, 8.45], [-3.44, 4.86, 10.18], [-1.72, 8.51, 10.15], [-1.72, 7.3, 11.87], [-3.44, 6.08, 11.87], [-3.44, 4.86, 13.59], [-1.72, 8.51, 13.59], [-1.72, 7.3, 15.31], [-3.44, 6.08, 15.31], [-3.44, 4.86, 17.03], [-5.16, 3.65, 17.03], [-1.72, 7.3, 18.75], [-3.44, 6.08, 18.75], [-3.44, 4.86, 20.46], [-1.72, 8.5, 20.48], [-1.73, 7.31, 22.27], [-3.44, 6.09, 22.2], [-3.45, 4.55, 23.55], [-1.73, 8.48, 24.01], [-10.32, 14.26, 7.13], [1.72, 3.59, 6.64], [-12.04, 12.16, 8.39], [0.0, 1.22, 8.45], [-10.32, 14.59, 10.18], [1.72, 3.64, 10.15], [-12.04, 12.16, 11.87], [0.0, 1.22, 11.87], [-13.76, 9.73, 13.59], [1.72, 3.65, 13.59], [-12.04, 12.16, 15.31], [0.0, 1.22, 15.31], [-10.32, 14.59, 17.03], [1.72, 3.65, 17.03], [-12.04, 12.16, 18.75], [0.0, 1.22, 18.75], [3.43, 4.86, 20.46], [1.71, 3.64, 20.48], [1.71, 2.43, 22.26], [-0.01, 1.21, 22.2], [-10.31, 14.27, 23.56], [1.72, 3.59, 24.01], [-0.0, 4.53, 7.13], [-1.72, 3.59, 6.64], [-1.72, 2.43, 8.39], [0.0, 6.08, 8.45], [0.0, 4.86, 10.18], [-1.72, 3.64, 10.15], [-1.72, 2.43, 11.87], [0.0, 6.08, 11.87], [0.0, 4.86, 13.59], [-1.72, 3.65, 13.59], [-1.72, 2.43, 15.31], [0.0, 6.08, 15.31], [0.0, 4.86, 17.03], [-1.72, 3.65, 17.03], [-1.72, 2.43, 18.75], [0.0, 6.08, 18.75], [-0.0, 4.86, 20.46], [-1.72, 3.64, 20.48], [-1.72, 2.43, 22.26], [-0.01, 6.08, 22.2], [-0.01, 4.54, 23.55], [-1.73, 3.6, 24.01], [-4.74, 3.92, 49.3], [-1.61, 1.72, 49.3], [0.21, 3.51, 49.33], [-3.64, 6.23, 49.33], [-0.75, 6.26, 48.63], [-2.33, 4.01, 48.24], [-0.24, 4.37, 47.74], [-2.7, 6.11, 47.75], [-2.5, 7.94, 47.25], [1.42, 5.18, 47.24], [-0.28, 2.87, 46.57], [-4.1, 5.55, 46.58], [-1.33, 5.43, 46.17], [-3.19, 2.79, 45.94], [-10.05, 7.69, 45.59], [-6.62, 5.21, 45.85], [0.24, 0.37, 45.86], [-8.46, 9.93, 45.58], [-9.39, 12.61, 45.19], [-5.63, 9.99, 45.17], [-7.23, 7.44, 44.73], [-11.22, 10.22, 44.74], [-3.07, 6.31, 44.23], [0.1, 4.09, 44.23], [-9.57, 11.0, 44.24], [-7.08, 9.26, 44.23], [-1.44, 1.14, 44.09], [-5.35, 3.85, 44.1], [-7.53, 11.28, 43.53], [-2.52, 3.75, 43.43], [-9.07, 9.06, 43.23], [-0.58, 6.47, 42.97], [-10.09, 11.74, 42.55], [-6.22, 9.03, 42.54], [-8.48, 6.54, 42.43], [-11.66, 8.76, 42.44], [-1.96, 1.93, 42.44], [-4.43, 3.65, 42.44], [-4.22, 5.46, 41.96], [-0.36, 2.78, 41.94], [1.5, 5.3, 41.28], [-2.37, 7.99, 41.28], [-3.05, 3.0, 40.92], [-1.47, 5.22, 40.7], [-8.36, 10.07, 40.68], [-4.91, 7.65, 40.69], [1.97, 2.79, 40.69], [-10.22, 7.44, 40.46], [-11.34, 10.0, 40.1], [-7.46, 7.32, 40.1], [-5.61, 9.84, 39.42], [-9.47, 12.51, 39.44], [-4.79, 3.89, 38.95], [-1.6, 1.67, 38.94], [-11.31, 8.51, 38.94], [-8.85, 6.79, 38.94], [0.25, 3.56, 38.83], [-3.61, 6.26, 38.84], [-9.26, 8.84, 38.4], [-0.8, 6.19, 38.17], [-7.31, 11.55, 37.95], [-2.3, 4.04, 37.72], [-11.81, 9.31, 37.3], [-7.94, 6.6, 37.28], [-6.76, 8.97, 37.18], [-9.94, 11.19, 37.18], [-0.24, 4.36, 37.18], [-2.71, 6.08, 37.19], [-2.5, 7.89, 36.7], [1.36, 5.22, 36.68], [-0.22, 2.87, 36.02], [-4.09, 5.55, 36.03], [-1.33, 5.44, 35.67], [-3.19, 2.79, 35.44], [-10.08, 7.64, 35.43], [-6.63, 5.22, 35.43], [0.25, 0.35, 35.43], [-8.5, 9.87, 35.2], [-9.62, 12.43, 34.85], [-5.74, 9.75, 34.85], [-7.33, 7.41, 34.17], [-11.19, 10.07, 34.19], [-3.07, 6.32, 33.69], [0.12, 4.1, 33.69], [-9.59, 10.94, 33.69], [-7.13, 9.22, 33.68], [-1.47, 1.13, 33.58], [-5.33, 3.83, 33.59], [-7.55, 11.26, 33.12], [-2.48, 3.79, 32.9], [-9.03, 9.11, 32.69], [-0.59, 6.45, 32.6], [-10.11, 11.72, 32.03], [-6.2, 9.02, 32.03], [-8.49, 6.57, 31.88], [-11.66, 8.78, 31.92], [-1.98, 1.87, 31.88], [-4.46, 3.6, 31.9], [-4.3, 5.42, 31.4], [-0.33, 2.64, 31.38], [1.27, 5.13, 30.92], [-2.47, 7.75, 30.93], [-3.08, 2.94, 30.55], [-1.51, 5.16, 30.54], [-8.37, 10.1, 30.22], [-4.93, 7.65, 30.32], [-11.77, 12.51, 30.24], [-10.23, 7.48, 29.95], [-11.25, 10.02, 29.59], [-7.45, 7.44, 29.48], [-5.6, 9.86, 29.03], [-9.51, 12.6, 28.83], [-11.28, 8.57, 28.38], [-8.88, 6.77, 28.39], [-9.23, 8.87, 27.86], [-7.34, 11.5, 27.5], [-11.73, 9.47, 26.81], [-7.92, 6.52, 26.82], [-6.76, 8.84, 27.01], [-9.85, 11.23, 26.77]], "largest_force_eV_per_A": 0.028}, "notes_on_the_results": {"warnings": ["Ba₄Ta₂O₉'s bare levels, and so the dipole, are those of its partly filled plane, and may be far from a real surface's. So may the line-up, where the crystals hardly bond."]}, "run_times": ["structure search with the learned potential PET-MAD and D3 (252 atoms): 489 s on 16 vCPUs (Intel Xeon).", "r²SCAN+rVV10 potentials and edges of a bulk crystal in our DFT code, 2 runs (2 to 30 atoms): 4 to 9 s each on 16 vCPUs (AMD EPYC).", "HSE06 band edges of a bulk crystal in our DFT code (2 atoms): 6 s on 16 vCPUs (AMD EPYC).", "HSE06 band edges of a bulk crystal in our DFT code (30 atoms): 21 s on 60 vCPUs (AMD EPYC).", "r²SCAN+rVV10 relaxation of a slab in our DFT code, 3 runs (120 to 252 atoms): 86 to 2,463 s each on 16 vCPUs (AMD EPYC, Intel Xeon).", "r²SCAN+rVV10 single point of a slab in our DFT code, 3 runs (120 to 252 atoms): 38 to 316 s each on 16 vCPUs (AMD EPYC, Intel Xeon)."]}